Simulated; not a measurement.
{"material": "amorphous As₄₀Si₇Se₃₂.₃Te₂₀.₇", "family": "chalcogenide glasses", "design": {"Ge": 0, "As": 40, "Sb": 0, "Si": 7, "Ga": 0, "chalcogens": {"Se": 61, "Te": 39}}, "nominal_atomic_percent": {"As": 40, "Si": 7, "Se": 32.33, "Te": 20.67}, "method": "One small cell of this glass, which a learned potential quenched from the melt. r²SCAN-D3 in the DFT code relaxed the atoms without spin, in a cell whose volume the potential had set, and HSE06 was run on the result. A gap lies between a cell's highest filled and lowest empty levels at Γ. The gap without tail states leaves about four orbitals per hundred atoms out of each band. The formation energy is from the elements' crystals, with no correction. The quench is many orders of magnitude faster than any real melt's, and the glass has no hydrogen or pores, so a deposited film may be denser or lighter. This composition may crystallise or unmix when it is really melted. In tests r²SCAN-D3 lowered the potential's resting cells by 20 to 75 meV/atom, so the potential's structures are approximate.", "check_against_measurements": "None of these values has been checked against measurements.", "atoms_in_the_cell": {"As": 32, "Se": 26, "Si": 5, "Te": 16}, "shows_crystalline_order": false, "formation_energy_ev_per_atom": -0.025, "r2scan_gap_ev": 0.976, "r2scan_gap_without_tail_states_ev": 1.499, "hse06_gap_ev": 1.408, "hse06_gap_without_tail_states_ev": 1.931, "relaxation": {"converged": true, "steps": 25, "energy_change_ev": -1.843, "largest_force_left_ev_per_angstrom": 0.026}, "structure_from_the_learned_potential": {"cubic_cell_side_angstrom": 13.542, "positions_angstrom": {"As": [[8.749, 8.401, 8.642], [7.706, 2.53, 4.724], [8.39, 3.036, 12.067], [6.374, 4.16, 11.045], [12.601, 10.552, 12.8], [12.251, 9.109, 9.701], [1.129, 10.941, 7.9], [5.485, 7.066, 7.996], [5.184, 4.838, 3.295], [1.615, 5.249, 2.799], [9.357, 9.261, 6.299], [2.858, 1.731, 2.161], [2.401, 3.211, 4.035], [6.773, 12.406, 4.86], [5.589, 7.141, 0.11], [10.81, 10.7, 11.029], [1.075, 3.639, 9.017], [9.987, 11.491, 1.621], [8.416, 12.635, 12.21], [3.734, 5.486, 0.149], [3.318, 13.072, 3.317], [5.001, 3.427, 13.024], [1.581, 8.459, 11.611], [7.341, 10.346, 12.455], [4.335, 4.915, 8.538], [1.246, 1.892, 7.226], [6.615, 4.701, 5.332], [5.236, 7.789, 10.369], [0.898, 8.22, 5.302], [6.968, 6.513, 11.653], [12.096, 3.878, 12.297], [9.958, 4.091, 1.589]], "Se": [[6.386, 0.115, 13.054], [13.039, 5.813, 13.503], [0.137, 9.094, 3.193], [12.894, 5.39, 3.72], [11.345, 1.207, 10.567], [5.046, 3.514, 6.7], [10.886, 7.608, 5.439], [9.227, 2.763, 8.18], [9.92, 4.848, 11.734], [12.405, 4.418, 8.556], [2.124, 5.354, 7.675], [12.053, 12.352, 0.724], [6.252, 11.633, 2.612], [2.163, 10.195, 5.847], [10.804, 7.31, 9.111], [7.965, 13.273, 9.938], [7.747, 6.257, 8.191], [11.511, 2.514, 0.644], [10.649, 11.101, 3.947], [2.164, 0.33, 8.851], [12.332, 10.333, 7.615], [12.528, 1.012, 7.077], [9.275, 0.239, 2.059], [9.366, 9.089, 12.074], [3.185, 9.499, 13.081], [3.152, 2.38, 11.893]], "Si": [[7.07, 13.528, 1.669], [11.692, 5.759, 1.783], [9.119, 1.688, 10.191], [11.457, 8.975, 3.679], [11.451, 2.356, 8.576]], "Te": [[5.795, 10.368, 6.209], [3.017, 6.937, 4.268], [10.044, 3.57, 4.152], [0.35, 1.731, 3.139], [4.282, 1.368, 9.842], [7.073, 6.035, 1.94], [0.556, 12.097, 11.276], [2.402, 8.94, 9.116], [6.387, 2.333, 2.423], [0.949, 12.924, 4.464], [2.633, 6.021, 11.391], [7.261, 8.472, 4.916], [10.353, 7.925, 1.681], [4.65, 0.339, 5.411], [6.176, 10.262, 10.116], [2.872, 11.998, 12.731]]}}, "structure_relaxed_by_dft": {"cubic_cell_side_angstrom": 13.542, "positions_angstrom": {"As": [[8.924, 8.146, 8.809], [7.62, 2.174, 4.611], [8.452, 3.08, 12.103], [6.367, 4.195, 11.166], [12.45, 10.329, 12.905], [12.267, 8.905, 9.795], [1.09, 11.068, 8.222], [5.599, 7.024, 7.959], [5.218, 5.489, 3.713], [1.859, 5.857, 2.987], [9.318, 9.294, 6.563], [2.457, 2.468, 2.302], [3.179, 4.018, 4.072], [6.36, 12.198, 4.598], [5.648, 7.241, 0.08], [10.759, 10.455, 11.066], [1.443, 3.408, 8.738], [9.702, 11.254, 1.672], [8.219, 12.705, 12.01], [3.718, 5.711, 0.107], [3.086, 0.101, 2.927], [4.986, 3.621, 13.174], [1.638, 8.535, 11.496], [7.189, 10.422, 12.06], [4.513, 4.849, 8.48], [1.501, 1.404, 7.179], [6.955, 4.498, 5.257], [5.136, 7.868, 10.281], [0.864, 8.696, 5.445], [6.912, 6.598, 11.583], [12.13, 3.876, 12.407], [10.144, 3.936, 1.818]], "Se": [[6.13, 0.077, 12.868], [13.171, 5.625, 0.24], [0.011, 9.202, 3.238], [13.163, 5.544, 4.027], [11.39, 1.229, 10.608], [5.648, 3.368, 6.937], [11.015, 7.822, 5.723], [9.508, 2.705, 8.051], [9.978, 4.913, 11.793], [12.743, 4.179, 8.404], [2.365, 5.211, 7.411], [11.598, 12.199, 0.552], [5.858, 11.481, 2.33], [1.898, 10.809, 5.967], [11.027, 7.009, 9.127], [7.934, 13.465, 9.758], [7.808, 6.086, 8.259], [11.459, 2.36, 0.557], [10.397, 11.087, 3.989], [2.507, 0.074, 9.054], [12.281, 10.474, 7.985], [12.745, 0.696, 7.136], [8.988, 13.528, 1.982], [9.205, 9.103, 12.269], [3.386, 9.444, 12.866], [3.07, 2.552, 11.968]], "Si": [[6.782, 13.39, 1.511], [11.858, 5.651, 2.097], [9.196, 1.808, 10.156], [11.34, 9.012, 3.791], [11.694, 2.181, 8.536]], "Te": [[5.51, 10.065, 5.851], [3.094, 7.655, 4.501], [10.186, 2.85, 4.17], [0.209, 2.337, 3.717], [4.277, 1.699, 9.865], [6.864, 5.465, 1.621], [0.426, 11.917, 11.444], [2.316, 8.873, 8.939], [6.245, 2.146, 2.391], [0.573, 13.113, 3.412], [2.529, 6.004, 11.328], [7.448, 8.346, 4.998], [10.319, 7.693, 1.907], [4.232, 0.1, 5.301], [6.335, 10.186, 9.604], [2.799, 11.998, 12.763]]}}, "run_times": ["a learned potential's quench at 0.5 K/ps in LAMMPS, 4 melts to a run, 4 runs (399 to 401 atoms): 6,733 to 7,931 s each on 4 vCPUs (AMD EPYC).", "a learned potential's quench of 6 small cells in LAMMPS (81 atoms): 302 s on 4 vCPUs (AMD EPYC).", "r²SCAN-D3 relaxation, 6 runs (79 to 81 atoms): 225 to 524 s each on 16 vCPUs (AMD EPYC).", "r²SCAN-D3 single point, 6 runs (79 to 81 atoms): 11 to 47 s each on 16 vCPUs (AMD EPYC, Intel Xeon).", "HSE06 single point, 6 runs (79 to 81 atoms): 36 to 51 s each on 16 vCPUs (AMD EPYC, Intel Xeon)."]}